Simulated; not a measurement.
{"reaction": "Si(CH3)3(N(CH3)2) + N2H4 → Si(CH3)2(N(CH3)2)(NHNH2) + CH4", "what": "Protolysis in the gas: the NH2NH of N2H4 takes the place of CH3 on Si, and that leaves with its H.", "about": "One reaction of two uncharged molecules in the gas. The first is a precursor for atomic layer or chemical vapour deposition, a fragment of one or the product of its earlier exchanges, and the other a co-reactant, etchant, by-product or radical that it may meet. Such reactions run where doses overlap, and are only analogues of those on a surface. The reaction was listed by rule, so the same pair may react faster in another way, and its molecules may never have been made. Each is taken as a monomer, though some, such as BH3 and many of Al's, dimerise. Formulas show which atoms are joined, and no multiple bonds.", "method": {"program": "PySCF 2.15.1, in Gaussian basis sets with density fitting. Elements beyond Kr have scalar-relativistic core potentials, and lighter ones no relativity.", "search": "The learned potential OrbMol-v2 searched each molecule's shapes, conformers and spins. It sought the path from random guesses with the bonds half made, and by drawing the free molecules together, and followed each saddle down on both sides. Isomers of one complex are taken to interconvert freely.", "structures": "The lowest few forms of each molecule and the lowest path's saddles were relaxed in ωB97X-D3(BJ), in def2-TZVP with def2-SVP on C and H. So were that path's intermediates, and the reactants' complex and the deepest one where the potential binds them by over 34 kJ/mol, in one whole spin. That functional also gave the harmonic vibrations (by finite differences), the dipoles, the Mayer bond orders and the Hirshfeld charges, whose free atoms are spherical, spin-restricted Hartree–Fock ones.", "energies": "Single points on those structures in def2-TZVPD, with no counterpoise correction. ωB97M-V is the main method, and each molecule has the spin that is lowest in it. Open shells are unrestricted, and so is a singlet saddle, pair's complex or molecule with a partly filled d shell, where ωB97X-D3(BJ) finds that lower. Those states were tested for stability only in that functional, from which the others start. The d⁰ molecules of Cr, Ru and Os were tested too, unless a doubt says otherwise, but are taken as open shells only where all four functionals prefer that by 8 kJ/mol or more, since exact exchange favours it. Other singlet molecules are restricted and untested. r²SCAN has no exact exchange, and usually puts barriers too low. Spin–orbit coupling is left out, but for the levels of free O, OH and halogen atoms, which are from separate first-order PBE0 runs in our DFT code.", "CCSD(T)": "On restricted Hartree–Fock orbitals with a frozen core, in def2-TZVPP, plus MP2's change on going to def2-QZVPP. It isn't extrapolated to a complete basis. Transition metals' outer s and p shells, and the d shells of Ga to Br and In to I, are correlated in these valence bases with no counterpoise correction, which overbinds their saddles and complexes (by up to 26 kJ/mol, or 39%, in a few tests in MP2).", "thermal_terms": "Ideal gases at 1 bar, of rigid rotors with unscaled harmonic vibrations, each in one conformer. The entropy of modes under about 100 cm⁻¹ is damped by Grimme's formula. All the methods share these terms.", "rates": "Transition-state theory from the free reactants over each saddle, with Eckart's tunnelling. That is in series with their meeting, as hard spheres 5 Å across, and with the products' parting, by detailed balance with such a meeting (or for a single product, with its falling apart at kT/h). They're forward rates, in the limit of high pressure, with any complex in a steady state. An error of 10 kJ/mol changes one eightfold at 300 °C. The shared entropies' error can be tenfold too, and isn't in the spread."}, "known_errors": ["Against measurements on small molecules, ωB97M-V missed three of our five marks. Its reaction enthalpies are off by 7 kJ/mol on average (8%) in 27 cases with no transition metal, which passed, and by 20 (24%) in 14 with one, which missed. Its 16 rates of abstraction are off threefold on average, which passed. Its 12 other rates are off twentyfold, and their changes between like cases by 106%, which missed. The worst are its only two of transition metals: Ti(NMe2)4 with NH3 is ten million times too slow, for no known reason, and Fe(CO)4 with H2, which changes spin, 20,000 times too fast. Its 20 activation energies are off by 7 kJ/mol (42%), which missed. In that order CCSD(T), which lacks that Ti case, is off by 6%, 16%, elevenfold, eightfold and 21%. Four more cases have no calculated rate. Nearly all the rates are of silanes and germanes, and none is of Mo, W, Ru, Rh or Ir, nor of an exchange between centres, a silylation, an addition to an oxo or a transfer of O.", "In 47 random cases with a rate, most of them small, a separate search from other random starts gave one over ten times higher in 1 (2%), by 300,000 times, and over ten times lower in 2.", "DFT refines only the potential's lowest saddle for a stage, unless that fails. "], "molecules": {"Si(CH3)3(N(CH3)2)": {"spin": "singlet", "reacting_bonds": ["Si–C 1.87 Å, order 1.13"], "charges_e": ["Si +0.41"], "dipole_D": 0.31, "symmetry_number": 1}, "N2H4": {"spin": "singlet", "reacting_bonds": ["H–N 1.02 Å, order 0.99"], "dipole_D": 2.04, "symmetry_number": 2}, "Si(CH3)2(N(CH3)2)(NHNH2)": {"spin": "singlet", "reacting_bonds": ["Si–N 1.73 Å, order 1.16; summed over that group's 2 donor atoms, 1.24"], "charges_e": ["Si +0.43"], "dipole_D": 1.47, "symmetry_number": 1}, "CH4": {"spin": "singlet", "reacting_bonds": ["H–C 1.10 Å, order 1.00"], "dipole_D": 0.0, "symmetry_number": 12}}, "reaction_enthalpy_at_298_K_kJ_mol": {"ωB97M-V": -71.6, "PW6B95-D3(BJ)": -72.9, "PBE0-D3(BJ)": -68.1, "r²SCAN-D4": -74.0, "CCSD(T)": -71.4, "range": "5.9 kJ/mol, 8% of their mean size", "signs": "agree"}, "of_which_zero_point_kJ_mol": -3.4, "reaction_entropy_at_298_K_J_mol_K": -23.6, "ωB97M-V_reaction_free_energy_at_1_bar_kJ_mol": {"100 °C": -62.6, "200 °C": -60.0, "300 °C": -57.3, "400 °C": -54.7}, "paths": [{"whole_spin": "singlet", "tries": 208, "path": "The lowest found. A lower one may exist.", "stages": [{"saddle_between": "the reactants' complex and the products' complex, by descents on the potential, whose saddle is like this one", "imaginary_mode_cm-1": "1038i", "enthalpy_over_the_free_reactants_at_298_K_kJ_mol": {"ωB97M-V": 187.5, "PW6B95-D3(BJ)": 188.3, "PBE0-D3(BJ)": 179.6, "r²SCAN-D4": 174.3, "range": "14.0 kJ/mol, 8% of their mean size", "signs": "agree"}, "of_which_zero_point_kJ_mol": -2.7, "entropy_at_298_K_J_mol_K": -185.8, "parting": ["Si–C 2.45 Å, order 0.53", "H–N 1.14 Å, order 0.60"], "forming": ["Si–N 1.88 Å, order 0.75; summed over that group's 2 donor atoms, 0.81", "H–C 1.61 Å, order 0.36"], "charge_on_the_first_reactants_atoms_e": -0.18, "structure_Å": "C 0.00 0.00 0.00; H 0.04 1.07 0.25; H 0.14 -0.57 0.93; H 0.88 -0.21 -0.65; N -1.26 -0.33 -0.64; C -1.40 0.43 -1.87; H -1.34 1.51 -1.67; H -2.37 0.24 -2.35; H -0.61 0.19 -2.61; Si -1.71 -2.08 -0.71; C -0.54 -2.71 -2.04; H 0.39 -2.11 -2.06; H -1.02 -2.62 -3.02; H -0.29 -3.77 -1.89; C -2.82 -4.23 -1.02; H -1.98 -4.76 -0.55; H -3.73 -4.66 -0.55; H -2.85 -4.55 -2.08; C -1.60 -2.58 1.09; H -2.58 -2.96 1.42; H -0.89 -3.41 1.21; H -1.31 -1.75 1.76; N -4.15 -0.62 -0.41; H -3.38 -0.07 -0.02; H -4.65 -1.04 0.36; N -3.50 -1.69 -1.11; H -3.70 -1.62 -2.11; H -3.57 -2.81 -0.89"}]}], "rates": {"°C": [100, 200, 300, 400], "log10_rate_constant_cm3_per_molecule_and_s": {"ωB97M-V": [-42.0, -36.4, -32.7, -30.0], "PW6B95-D3(BJ)": [-42.1, -36.5, -32.7, -30.0], "PBE0-D3(BJ)": [-40.9, -35.5, -31.9, -29.4], "r²SCAN-D4": [-40.2, -34.9, -31.4, -29.0], "range": [1.9, 1.6, 1.3, 1.0]}, "ωB97M-V_log10_chance_per_collision": [-32.7, -27.1, -23.4, -20.8], "ωB97M-V_limited_at_300_°C_by": "a saddle", "ωB97M-V_tunnelling_factor_at_the_highest_saddle": [2.2, 1.6, 1.4, 1.2]}, "run_times": ["search over shapes, conformers and spins, with the learned potential OrbMol-v2, 4 runs (5 to 23 atoms): 9 to 95 s each on 4 vCPUs (AMD EPYC, Intel Xeon).", "ωB97X-D3(BJ) relaxations and vibrations, and single points in four functionals, in PySCF, 2 runs (22 to 23 atoms): 660 to 1,271 s each on 8 vCPUs (AMD EPYC).", "ωB97X-D3(BJ) relaxations and vibrations, and single points in four functionals, in PySCF, 2 runs (5 to 6 atoms): 15 to 35 s each on 4 vCPUs (AMD EPYC).", "search for a reaction's path, with the learned potential OrbMol-v2, 2 runs (28 atoms): 721 to 1,764 s each on 16 vCPUs (AMD EPYC, Intel Xeon).", "ωB97X-D3(BJ) saddle search and vibrations, and single points in four functionals, in PySCF (28 atoms): 1,848 s on 8 vCPUs (AMD EPYC).", "CCSD(T) in a triple-zeta basis, and MP2 in that and a quadruple-zeta one, in PySCF, 2 runs (22 to 23 atoms): 2,165 to 3,156 s each on 32 vCPUs (AMD EPYC).", "CCSD(T) in a triple-zeta basis, and MP2 in that and a quadruple-zeta one, in PySCF, 2 runs (5 to 6 atoms): 7 to 22 s each on 4 vCPUs (AMD EPYC)."]}